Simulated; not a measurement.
{"material": "amorphous Ge₂₁Sb₁₈Se₆₁", "family": "chalcogenide glasses", "design": {"Ge": 21, "As": 0, "Sb": 18, "Si": 0, "Ga": 0, "chalcogens": {"Se": 100}}, "nominal_atomic_percent": {"Ge": 21, "Sb": 18, "Se": 61.0}, "method": "One small cell of this glass, which a learned potential quenched from the melt. r²SCAN-D3 in the DFT code relaxed the atoms without spin, in a cell whose volume the potential had set, and HSE06 was run on the result. A gap lies between a cell's highest filled and lowest empty levels at Γ. The gap without tail states leaves about four orbitals per hundred atoms out of each band. The formation energy is from the elements' crystals, with no correction. The quench is many orders of magnitude faster than any real melt's, and the glass has no hydrogen or pores, so a deposited film may be denser or lighter. This composition may crystallise or unmix when it is really melted. In tests r²SCAN-D3 lowered the potential's resting cells by 20 to 75 meV/atom, so the potential's structures are approximate.", "check_against_measurements": "None of these values has been checked against measurements.", "atoms_in_the_cell": {"Ge": 17, "Sb": 14, "Se": 49}, "shows_crystalline_order": false, "formation_energy_ev_per_atom": -0.184, "r2scan_gap_ev": 0.646, "r2scan_gap_without_tail_states_ev": 1.424, "hse06_gap_ev": 1.018, "hse06_gap_without_tail_states_ev": 1.878, "relaxation": {"converged": true, "steps": 13, "energy_change_ev": -1.805, "largest_force_left_ev_per_angstrom": 0.038}, "structure_from_the_learned_potential": {"cubic_cell_side_angstrom": 13.489, "positions_angstrom": {"Ge": [[5.3, 2.325, 5.34], [6.754, 11.601, 2.088], [8.38, 4.736, 0.106], [4.915, 9.49, 4.454], [2.015, 5.873, 0.403], [5.219, 3.297, 12.621], [1.359, 3.5, 8.188], [2.294, 3.523, 1.366], [5.584, 6.153, 4.842], [12.858, 11.024, 7.804], [8.939, 0.93, 5.635], [0.92, 0.2, 8.453], [12.386, 11.941, 12.782], [2.548, 7.677, 11.487], [0.911, 9.467, 0.751], [7.156, 1.34, 1.144], [11.971, 8.856, 5.529]], "Sb": [[4.925, 1.189, 9.124], [11.556, 2.709, 7.965], [6.102, 10.724, 10.058], [9.439, 4.459, 4.058], [1.862, 9.085, 6.151], [9.23, 10.311, 12.299], [5.788, 6.789, 11.301], [13.093, 1.659, 12.102], [4.035, 11.469, 0.123], [8.584, 8.012, 5.359], [10.264, 6.71, 11.585], [11.974, 4.503, 0.984], [2.054, 4.551, 4.743], [9.211, 12.173, 8.127]], "Se": [[6.273, 4.278, 6.224], [6.781, 1.598, 12.161], [8.354, 1.193, 7.931], [13.46, 10.758, 5.259], [12.325, 10.546, 1.214], [8.628, 8.47, 10.536], [11.009, 9.28, 7.656], [10.482, 8.815, 3.725], [4.142, 0.775, 6.69], [1.157, 5.775, 11.629], [1.248, 9.658, 8.581], [11.478, 10.701, 10.989], [2.971, 4.88, 7.195], [4.784, 4.5, 10.634], [9.664, 2.996, 1.094], [4.951, 13.183, 1.926], [11.089, 0.384, 13.145], [4.084, 12.398, 10.06], [2.336, 2.001, 9.807], [1.357, 9.663, 11.88], [0.987, 12.956, 12.349], [5.465, 7.913, 6.414], [7.325, 6.835, 3.328], [8.715, 4.662, 11.231], [3.5, 2.589, 3.695], [3.585, 6.297, 3.561], [12.964, 4.565, 9.137], [0.097, 2.5, 1.627], [6.916, 11.085, 7.616], [9.356, 6.87, 0.549], [3.658, 11.055, 5.809], [2.587, 10.515, 2.053], [7.02, 10.81, 4.295], [6.148, 4.553, 0.959], [8.638, 12.823, 1.42], [0.47, 7.27, 1.597], [0.339, 1.954, 6.628], [6.144, 9.921, 0.541], [3.229, 2.109, 13.181], [11.792, 5.334, 3.395], [13.448, 7.046, 5.726], [3.979, 7.328, 13.415], [7.952, 12.267, 11.123], [9.699, 5.816, 6.286], [7.023, 1.11, 4.224], [4.05, 7.926, 9.686], [12.205, 0.741, 9.62], [10.706, 2.252, 4.777], [9.904, 12.264, 5.593]]}}, "structure_relaxed_by_dft": {"cubic_cell_side_angstrom": 13.489, "positions_angstrom": {"Ge": [[5.488, 2.292, 5.443], [6.827, 11.414, 2.06], [8.361, 4.768, 13.449], [4.932, 9.393, 4.493], [1.439, 5.946, 0.265], [5.121, 3.224, 12.731], [1.369, 3.5, 8.123], [1.883, 3.709, 1.565], [5.765, 6.136, 5.022], [13.065, 10.928, 7.609], [9.05, 0.837, 5.739], [0.923, 0.093, 8.369], [12.218, 12.046, 12.638], [2.425, 7.946, 11.584], [0.836, 9.769, 0.843], [7.051, 1.162, 1.17], [12.169, 8.519, 5.473]], "Sb": [[4.81, 1.357, 9.154], [11.576, 2.632, 7.724], [6.111, 10.905, 9.901], [9.563, 4.5, 4.276], [2.191, 8.796, 6.384], [9.092, 10.304, 12.222], [5.544, 6.698, 11.829], [12.895, 1.784, 11.878], [3.922, 11.731, 0.153], [8.727, 8.126, 5.378], [10.116, 6.765, 11.348], [11.773, 4.436, 0.962], [2.281, 4.377, 4.667], [9.385, 11.969, 8.133]], "Se": [[6.513, 4.237, 6.33], [6.538, 1.448, 12.177], [8.578, 1.15, 8.045], [0.288, 10.311, 5.179], [12.31, 10.991, 1.264], [8.371, 8.467, 10.456], [11.099, 9.294, 7.522], [10.658, 8.659, 3.67], [4.33, 0.684, 6.763], [0.8, 6.272, 11.441], [1.261, 9.496, 8.694], [11.456, 10.45, 11.053], [3.042, 4.82, 7.2], [4.555, 4.557, 10.851], [9.513, 3.084, 1.137], [5.071, 13.094, 2.106], [10.835, 0.465, 12.788], [4.074, 12.526, 10.0], [2.218, 2.029, 9.821], [1.514, 10.073, 12.031], [0.791, 13.082, 12.012], [5.741, 7.897, 6.537], [7.436, 6.828, 3.447], [8.62, 4.627, 11.088], [3.975, 2.591, 3.69], [3.726, 6.309, 3.779], [12.95, 4.529, 8.992], [13.336, 2.313, 1.222], [7.007, 11.141, 7.491], [9.412, 6.861, 0.399], [3.75, 10.918, 5.999], [2.522, 10.818, 2.13], [7.133, 10.648, 4.225], [6.132, 4.77, 0.828], [8.662, 12.697, 1.34], [0.304, 7.587, 1.641], [0.427, 1.95, 6.51], [5.976, 10.039, 0.258], [3.108, 2.263, 0.012], [11.969, 5.191, 3.384], [13.484, 6.707, 5.926], [3.573, 7.282, 0.152], [8.033, 12.328, 10.982], [9.793, 5.868, 6.446], [7.202, 1.111, 4.288], [4.098, 7.97, 9.962], [12.147, 0.595, 9.345], [10.784, 2.18, 4.835], [10.075, 12.223, 5.614]]}}, "run_times": ["a learned potential's quench at 0.5 K/ps in LAMMPS, 4 melts to a run, 4 runs (400 atoms): 5,082 to 5,350 s each on 4 vCPUs (AMD EPYC).", "a learned potential's quench of 6 small cells in LAMMPS (80 atoms): 218 s on 4 vCPUs (AMD EPYC).", "r²SCAN-D3 relaxation, 6 runs (77 to 80 atoms): 110 to 414 s each on 16 vCPUs (AMD EPYC, Intel Xeon).", "r²SCAN-D3 single point, 6 runs (77 to 80 atoms): 9 to 35 s each on 16 vCPUs (AMD EPYC, Intel Xeon).", "HSE06 single point, 6 runs (77 to 80 atoms): 26 to 93 s each on 16 vCPUs (AMD EPYC, Intel Xeon)."]}